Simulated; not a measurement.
{"formula": "Fr2KCmF6", "space_group": "I4/m", "property": "effective masses", "method": {"name": "r²SCAN without spin–orbit coupling or phonons, as the bare bands' conductivity masses, averaged over each edge's carriers at 300 K", "program": "The DFT code and BoltzTraP2 26.3.1"}, "notes": ["A carrier's mass is the harmonic mean over directions.", "The distance to the next band is the least at one k-point, among the states within 0.1 eV of the edge.", "A density-of-states mass is that of one band with both spins which would hold as many carriers.", "The moments are held in their order, which a real crystal may have lost at 300 K. Another order, even of nearly the same energy, can halve or double a heavy mass.", "Values are capped at 50 mₑ. A heavier mass is only rough, and the interpolation's noise can make it far too light.", "In reality an actinide's 5f bands are much changed by spin–orbit coupling and by correlation, which are left out, so the figures for any edge that is made of them are only a rough guide.", "The remaining notes are on the crystal's structure and ground state.", "Nearly all the compounds of Cm and Fr from which the hull is built are copies of like elements' compounds, so a missing competing phase is likelier than usual.", "The gap of a halide in r²SCAN is typically 25 to 35% too narrow, by our tests.", "With spin–orbit coupling a gap in r²SCAN is usually too narrow, so it needn't be nearer the real one than the gap without.", "r²SCAN can choose the wrong magnetic order, or give one to a crystal that really has none."], "caution": "Some of these results are doubtful; see the notes after them.", "structure": {"cell": {"a": 6.806, "c": 9.736}, "sites": [["Fr", "4d", 0, 0.5, 0.25], ["K", "2a", 0, 0, 0], ["Cm", "2b", 0, 0, 0.5], ["F", "4e", 0, 0, 0.2664], ["F", "8h", 0.2318, 0.3013, 0]], "relaxed_in": "r²SCAN", "starting_structure": "a guess, made by putting other elements into another crystal's structure, with its cell estimated from like compounds, by learned potentials and a fit to DFT's volumes"}, "values": {"electron_mass_mₑ": 0.42, "electron_masses_by_direction_mₑ": {"in the ab plane": 0.42, "along c": 0.44}, "electron_density_of_states_mass_mₑ": 0.27, "effective_density_of_conduction_states_at_300_K_per_cm3": 3.4e+18, "conduction_bottom_at": "Γ", "distance_to_the_next_conduction_band_of_its_spin_eV": 1.79, "distance_to_the_conduction_bottom_of_the_other_spin_eV": 0.12, "hole_mass_mₑ": "over 50", "hole_masses_by_direction_mₑ": {"in the ab plane": "over 50", "along c": "over 50"}, "hole_density_of_states_mass_mₑ": 34, "effective_density_of_valence_states_at_300_K_per_cm3": 5.1e+21, "valence_top_at": "Γ", "distance_to_the_next_valence_band_of_its_spin_eV": 0.0, "distance_to_the_valence_top_of_the_other_spin_eV": 2.71}, "ground_state": {"method": "r²SCAN", "program": "dft", "energy_above_hull_meV_per_atom": 0, "magnetic_order": "ferromagnetic", "kind_of_order_is_decided_in_this_method": false}, "notes_on_the_results": {"notes": ["Holes, whose edge lies at Γ: 81 mₑ in the ab plane and 85 along c, with a harmonic mean of 82. Their density-of-states mass, that of one band with both spins which would hold as many carriers as all their valleys do, is 34.4 mₑ. Three bands of one spin meet at the edge, to within 5 meV. The other spin's edge lies about 2.71 eV lower.", "The interpolation failed our checks on a uniform k-mesh of 216 points, so these masses are from one of 729, with any finer points near the band edges.", "The remaining notes are on the crystal's structure and ground state.", "The crystal's relaxation began in space group P-1 with 10 atoms in the primitive cell, and ended within 0.03 Å of the higher symmetry of space group I4/m.", "The magnetic order is undecided, since the lowest states are too close to rank with confidence.", "The gap depends on the order: in r²SCAN and on the same k-points, another state, with opposed spins and no net moment, has a gap that is 0.06 eV wider."], "on_the_method": {"known_error": "We have no test on magnets or on bands as narrow as its holes', whose masses depend strongly on the functional, and whose real carriers often hop as small polarons."}}, "run_times": {"this_property": ["r²SCAN single point with band energies, 12 runs (10 atoms, 192 k-points, spin-polarised): from 33 s (bands at 262 k-points) to 85 s (bands at 320 k-points) on 16 vCPUs, summing to 11 min.", "BoltzTraP2, band interpolation and Boltzmann transport (10 atoms, 9 bands, 454 irreducible k-points): 9 s on 4 vCPUs (Intel Xeon).", "BoltzTraP2, band interpolation and Boltzmann transport (10 atoms, 9 bands, 1,535 irreducible k-points): 36 s on 32 vCPUs (Intel Xeon).", "Together these used 3.3 vCPU-hours."]}}